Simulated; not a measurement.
{"formula": "Ta3S5", "space_group": "P1", "property": "orbital make-up of the electronic states", "method": {"name": "r²SCAN, with Löwdin's projections of the states", "program": "our DFT code", "known_error": "In our tests on 61 crystals, our DFT code and VASP agreed within 0.05 eV on a centre and 1 point on a share nine times in ten, but another choice of orbitals often changes a share by 10 to 60% of itself, and typically moves a centre by 0.1 eV, or by 0.3 for an early metal's d and 0.7 for a metal's p."}, "notes": ["Our DFT code projects the states on free atoms' orbitals, made orthogonal by Löwdin's method, and our own script averages over energy, so counts and shares are approximate.", "A shell's centre is the mean energy of the middle 80% of its filled states, over all its element's atoms, and its marks are the means around their 10% and 90% points. Its count includes its share of the bonds, so a formally empty shell has one too.", "Energies are from the Fermi level, and states are counted down to −17 eV. A shell may have gaps between its marks, so its centre is a mean and needn't be a level. Weight in a distant band can pull a mark far out, and the centre too.", "Densities of states are of both spins, and are converged to about 5%, except beside narrow peaks and in dips. Those at the Fermi level are averaged over about 0.1 eV, so beside a steep edge they take in its tail.", "The rest of the states lies in shells that aren't named, such as most elements' outer s, or in no orbital, as between the atoms. Most metals' empty p shells aren't projected on, so their neighbours' counts and shares take in part of that weight.", "These states are calculated without spin–orbit coupling, which would split Ta 5d."], "caution": "The crystal's structure or ground state is in some doubt; see the notes after the results.", "structure": {"cell": {"a": 7.875, "b": 8.832, "c": 9.192, "alpha": 93.97, "beta": 95.14, "gamma": 113.4}, "sites": [["Ta", "1a", 0, 0, 0], ["Ta", "1a", 0.0306, 0.8968, 0.5038], ["Ta", "1a", 0.1412, 0.3086, 0.6042], ["Ta", "1a", 0.233, 0.7051, 0.703], ["Ta", "1a", 0.3391, 0.1039, 0.8016], ["Ta", "1a", 0.4346, 0.5026, 0.8957], ["Ta", "1a", 0.544, 0.908, 0.0031], ["Ta", "1a", 0.5924, 0.3949, 0.5974], ["Ta", "1a", 0.6381, 0.303, 0.1068], ["Ta", "1a", 0.7394, 0.7068, 0.2016], ["Ta", "1a", 0.8385, 0.1032, 0.3004], ["Ta", "1a", 0.9357, 0.5042, 0.4033], ["S", "1a", 0.0038, 0.0539, 0.7336], ["S", "1a", 0.0452, 0.9534, 0.249], ["S", "1a", 0.1065, 0.4529, 0.8319], ["S", "1a", 0.1321, 0.3565, 0.3424], ["S", "1a", 0.2078, 0.8539, 0.9343], ["S", "1a", 0.2295, 0.7528, 0.4433], ["S", "1a", 0.3038, 0.2536, 0.0315], ["S", "1a", 0.3251, 0.1427, 0.5354], ["S", "1a", 0.4119, 0.6562, 0.1267], ["S", "1a", 0.431, 0.5672, 0.6347], ["S", "1a", 0.5085, 0.0504, 0.2313], ["S", "1a", 0.5318, 0.9544, 0.7408], ["S", "1a", 0.6016, 0.4526, 0.3321], ["S", "1a", 0.6411, 0.354, 0.8483], ["S", "1a", 0.704, 0.8527, 0.4275], ["S", "1a", 0.7321, 0.7473, 0.9325], ["S", "1a", 0.8046, 0.2512, 0.5308], ["S", "1a", 0.8382, 0.1702, 0.0401], ["S", "1a", 0.8986, 0.6492, 0.6347], ["S", "1a", 0.933, 0.5556, 0.1444]], "relaxed_in": "r²SCAN", "starting_structure": "a guess, made by putting other elements into another crystal's structure, and relaxing or resizing it with learned potentials"}, "values": {"filled_shells": {"Ta 5d": {"electrons_per_atom": 4.0, "centre_eV": null, "lower_mark_eV": null, "upper_mark_eV": -1.0}, "S 3p": {"electrons_per_atom": 4.4, "centre_eV": -4.79, "lower_mark_eV": -7.1, "upper_mark_eV": -2.6}}, "states_at_the_fermi_level_per_eV_per_atom": 0.057, "mean_states_per_eV_per_atom_in_ranges_from_the_fermi_level": {"−1.5 to 0 eV": 0.3, "−0.3 to 0 eV": 0.031, "0 to 0.3 eV": 0.38, "0 to 1.5 eV": 0.39}, "shares_at_the_fermi_level_percent": {"Ta 5d": 73, "S 3p": 20, "the rest": 7}, "states_at_the_fermi_level_per_eV_per_atom_of_its_element": {"Ta 5d": 0.11, "S 3p": 0.018}}, "ground_state": {"method": "r²SCAN", "program": "our DFT code", "energy_above_hull_meV_per_atom": 0, "magnetic_order": "none"}, "notes_on_the_results": {"notes": ["Part of Ta 5d lies far down, among the s bands, which pull its lower mark down to −10.5 eV, and can pull its centre too, which comes out at −4.10 eV, so neither is given as a value.", "Within 1.5 eV of the Fermi level the density of states, per eV and atom and averaged over about 0.1 eV, is highest (0.57) at +0.35 eV. It stays above half of that from +0.08 to +0.58 eV. Within 1.5 eV of the Fermi level it is lowest (0.031) at −0.15 eV.", "The remaining notes are on the crystal's structure and ground state.", "The ground state's bands, in r²SCAN, touch or overlap only slightly, and that functional can close a real gap."]}, "run_times": {"this_property": ["Our DFT code, r²SCAN single point with density of states (32 atoms, 100 k-points, 576-point k-mesh for the density of states): 13 min on 16 vCPUs (AMD EPYC)."]}}